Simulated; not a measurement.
{"material": "P4/nmm LaOF(100) on P2/c MgWO₄(110)", "family": "junctions of semiconductors and insulators", "design": {"substrate": "MgWO4", "film": "LaOF", "fit": 1}, "method": "One abrupt interface between two stoichiometric slabs in vacuum, at 0 K, with the film strained to the substrate. Indices are on the axes of each space group's standard setting. Each crystal was relaxed beforehand in r²SCAN+rVV10 in VASP. The learned potential PET-MAD ranked its faces and endings, and with D3 chose the arrangement, and but for magnetic metals and some other magnets set the film's thinning and inner displacements and each slab's far face, which DFT holds as they are. r²SCAN+rVV10 in our DFT code (PAW, 480 eV, dipole correction) relaxed up to 6 Å on each side of the interface, and the same atoms of each slab alone, for up to three pairs of endings. The values are those of the pair with the highest work of separation less the cost of its two cuts, which is the potential's less what the bare slabs gain in DFT. Band edges are those of the unstrained bulk crystals in HSE06, plus any spin–orbit shift from r²SCAN in VASP, lined up by the atoms' potentials in each slab's middle, and followed to the interface along any field there.", "check_against_measurements": {"summary": "The valence offsets were compared with published measurements on 103 pairs, whatever face was measured, and the conduction offsets on 40, many of them derived from measured gaps. They were 0.91 and 0.93 eV off (root mean square). Half of the valence offsets were within 0.38 eV, but 19 missed by over 1 eV, and the worst by 3.9 eV. Sorted afterwards, those with a face that is said to be made neutral by a partly filled plane, or with a warning of a field, did no better than predicting no change, and those with a gap of over 6 eV were about 1.2 eV off. The work and the dipole are unchecked. About a fifth of the library was added after this comparison: most of its magnets, ordered alloys and semimetals, every crystal of over 24 atoms, and those with Pr, Nd or a noble gas.", "properties": {"valence offset": {"bar": "missed, with a mean error in a change of 0.92 eV, against a bar of 0.35 and 1.76 for predicting no change", "least_change_taken_as_resolved": "0.95 eV"}, "conduction offset": {"bar": "missed, with a mean error in a change of 0.70 eV, against a bar of 0.35 and 1.42 for predicting no change", "least_change_taken_as_resolved": "0.95 eV"}}}, "warnings": ["Nothing tests how far the two crystals would react in time, or whether this interface could be grown. Other faces, endings or oxygen contents can give very different values."], "caution": "Some of these results are doubtful; see the notes after them.", "substrate": {"formula": "MgWO4", "space_group": "P2/c", "lattice_lengths_A": [4.658, 5.651, 4.908], "face": "(110)", "cells_in_the_ending": 1, "outer_planes_before_relaxing": "O, O at 1.1 Å, MgWO₂ at 1.8 Å, MgWO₂ at 2.8 Å (the cut goes through a plane of O₂, and leaves it partly filled, with O)", "on_the_relaxed_bare_face": "each element's outermost atom lies at a depth of 0.0 Å for O, 1.5 Å for W and 2.1 Å for Mg", "hse06_gap_eV": 4.81, "r2scan_rvv10_gap_without_spin_orbit_coupling_eV": 3.78, "spin_orbit_coupling_included": true, "bare_ionisation_energy_eV": 9.54, "bare_electron_affinity_eV": 4.72}, "film": {"formula": "LaOF", "space_group": "P4/nmm", "lattice_lengths_A": [4.059, 4.059, 5.797], "face": "(100)", "cells_in_the_ending": 1, "outer_planes_before_relaxing": "LaOF, LaOF at 2.0 Å", "on_the_relaxed_bare_face": "each element's outermost atom lies at a depth of 0.0 Å for O, 0.1 Å for F and 0.1 Å for La", "note": "The lattice lengths are the unstrained crystal's, and the bare levels the strained film's.", "hse06_gap_eV": 6.39, "r2scan_rvv10_gap_without_spin_orbit_coupling_eV": 5.02, "spin_orbit_coupling_included": true, "bare_ionisation_energy_eV": 5.87, "bare_electron_affinity_eV": -0.53}, "fit": "3 cells of LaOF(100) on 2 of MgWO₄(110), with [01-1] along [1-10], in 71.9 Å² and 225 atoms; the film is strained by +3.5% and −1.6% in the plane and −0.6% along its normal", "values": {"valence_offset_eV": 1.07, "conduction_offset_eV": 2.65, "work_of_separation_J_per_m2": 0.92, "shortest_distance_across_A": 1.92, "interface_dipole_eV": -2.6, "alignment": "staggered (type II), with the lower conduction edge in MgWO₄ and the higher valence edge in LaOF"}, "standard_errors": {}, "definitions": {"valence_offset_eV": "The film's valence edge less the substrate's.", "conduction_offset_eV": "The film's conduction edge less the substrate's.", "work_of_separation_J_per_m2": "The energy to part the interface into two relaxed slabs, with the film still strained.", "shortest_distance_across_A": "The shortest distance between an atom of the substrate and one of the film.", "interface_dipole_eV": "How far joining raises the film's levels against the substrate's, from where a common vacuum level puts them."}, "search": ["the learned potential PET-MAD, with D3's dispersion, relaxed 32 placings of 2 pairs of endings, and has a work of separation of 0.59 J/m² for this one", "MgWO₄ ends, before relaxing and in one cell of its face, in O, O at 1.1 Å, MgWO₂ at 1.8 Å, MgWO₂ at 2.8 Å (the cut goes through a plane of O₂, and leaves it partly filled, with O)", "LaOF ends, before relaxing and in one cell of its face, in LaOF, LaOF at 2.0 Å"], "other_endings": ["in the same DFT with MgWO₄ ending in MgWO₂, O₂ at 0.8 Å, O₂ at 2.0 Å, MgWO₂ at 2.7 Å, which ranks 0.07 J/m² behind: valence offset +0.43 eV, conduction offset +2.01 eV, dipole −2.09 eV and work of separation 0.76 J/m², with a bare ionisation energy of 8.39 eV for MgWO₄ and F–Mg nearest across (its joined cell's furthest atom, of F, moved 1.17 Å)"], "bonding": "shortest distance across 1.92 Å (F–Mg, the film's atom first); contacts within 1.17 times their covalent radii and 0.7 Å of both atoms' shortest: F–Mg 2.8 per nm² at 1.92–2.23 Å, O–Mg 1.4 per nm² at 1.95 Å, La–O 5.6 per nm² at 2.43–2.86 Å", "structure": {"cell_A": [[-0.036, 7.323, 0.0], [-9.815, 0.0, 0.0], [0.0, 0.0, 56.0]], "symbols": "O O W Mg O O O O Mg W O O O O W Mg O O O O Mg W O O O O W Mg O O O O Mg W O O O O W Mg O O O O Mg W O O O O W Mg O O O O Mg W O O O O W Mg O O O O Mg W O O O O W Mg O O O O Mg W O O O O W Mg O O O O Mg W O O O O W Mg O O O O Mg W O O O O W Mg O O O O Mg W O O O O W Mg O O O O Mg W O O O O W Mg O O O O Mg W O O La O F La O F La O F La O F La O F La O F La O F La O F La O F La O F La O F La O F La O F La O F La O F La O F La O F La O F La O F La O F La O F La O F La O F La O F La O F La O F La O F", "substrate_atoms": 144, "positions_from_the_learned_potential_A": [[-4.21, 4.56, 7.53], [-2.02, 3.34, 8.77], [-3.53, 4.32, 9.06], [-3.43, 0.68, 9.63], [-2.84, 6.04, 9.42], [-4.38, 2.42, 9.47], [-0.2, 4.63, 10.25], [-1.64, 1.08, 10.28], [-1.22, 6.3, 10.66], [-1.06, 2.81, 10.56], [-2.58, 3.69, 11.17], [-4.36, 7.3, 11.28], [-0.35, 2.62, 12.21], [-2.09, 6.27, 12.43], [-3.64, 7.26, 12.93], [-3.59, 3.54, 12.91], [-2.84, 1.54, 13.12], [-4.54, 5.35, 13.18], [-0.24, 0.25, 13.97], [-1.91, 4.04, 14.01], [-1.16, 2.05, 14.19], [-1.17, 5.66, 14.23], [-2.73, 6.64, 14.74], [-4.36, 2.99, 14.88], [-0.44, 5.57, 15.86], [-2.08, 1.92, 16.0], [-3.63, 2.89, 16.51], [-3.65, 6.5, 16.56], [-2.89, 4.51, 16.73], [-4.53, 0.99, 16.77], [-0.27, 3.21, 17.57], [-1.95, 7.0, 17.6], [-1.19, 5.02, 17.78], [-1.17, 1.3, 17.83], [-2.73, 2.28, 18.34], [-4.4, 5.95, 18.47], [-0.44, 1.21, 19.46], [-2.11, 4.88, 19.6], [-3.66, 5.86, 20.11], [-3.65, 2.14, 20.15], [-2.89, 0.15, 20.33], [-4.56, 3.95, 20.37], [-0.31, 6.17, 21.16], [-1.95, 2.64, 21.2], [-1.19, 0.66, 21.37], [-1.21, 4.26, 21.42], [-2.76, 5.24, 21.93], [-4.4, 1.59, 22.07], [-0.47, 4.17, 23.05], [-2.11, 0.52, 23.19], [-3.66, 1.5, 23.7], [-3.68, 5.1, 23.75], [-2.93, 3.12, 23.92], [-4.6, 6.91, 23.96], [-0.3, 1.81, 24.76], [-2.0, 5.62, 24.83], [-1.25, 3.61, 24.97], [-1.24, 7.23, 24.97], [-2.75, 0.88, 25.5], [-4.5, 4.54, 25.73], [-0.51, 7.18, 26.64], [-2.25, 3.47, 26.79], [-3.79, 4.35, 27.36], [-3.65, 0.83, 27.23], [-3.18, 6.07, 27.66], [-4.64, 2.53, 27.68], [-0.46, 4.72, 28.45], [-2.03, 1.13, 28.47], [-1.38, 6.48, 28.26], [-1.33, 2.84, 28.8], [-2.8, 3.82, 29.2], [-0.58, 2.54, 30.31], [-9.12, 4.56, 7.53], [-6.93, 3.34, 8.77], [-8.44, 4.32, 9.06], [-8.34, 0.68, 9.63], [-7.75, 6.04, 9.42], [-9.29, 2.42, 9.47], [-5.1, 4.63, 10.25], [-6.55, 1.08, 10.28], [-6.13, 6.3, 10.66], [-5.97, 2.81, 10.56], [-7.48, 3.69, 11.17], [-9.26, 7.3, 11.28], [-5.25, 2.62, 12.21], [-7.0, 6.27, 12.43], [-8.54, 7.26, 12.93], [-8.49, 3.54, 12.91], [-7.75, 1.54, 13.12], [-9.45, 5.35, 13.18], [-5.14, 0.25, 13.97], [-6.82, 4.04, 14.01], [-6.06, 2.05, 14.19], [-6.08, 5.66, 14.23], [-7.63, 6.64, 14.74], [-9.27, 2.99, 14.88], [-5.35, 5.57, 15.86], [-6.98, 1.92, 16.0], [-8.54, 2.89, 16.51], [-8.55, 6.5, 16.56], [-7.8, 4.51, 16.73], [-9.44, 0.99, 16.77], [-5.18, 3.21, 17.57], [-6.85, 7.0, 17.6], [-6.1, 5.02, 17.78], [-6.08, 1.3, 17.83], [-7.63, 2.28, 18.34], [-9.31, 5.95, 18.47], [-5.35, 1.21, 19.46], [-7.02, 4.88, 19.6], [-8.57, 5.86, 20.11], [-8.55, 2.14, 20.15], [-7.8, 0.15, 20.33], [-9.47, 3.95, 20.37], [-5.22, 6.17, 21.16], [-6.85, 2.64, 21.2], [-6.1, 0.66, 21.37], [-6.12, 4.26, 21.42], [-7.67, 5.24, 21.93], [-9.31, 1.59, 22.07], [-5.38, 4.17, 23.05], [-7.02, 0.52, 23.19], [-8.57, 1.5, 23.7], [-8.59, 5.1, 23.75], [-7.83, 3.12, 23.92], [-9.51, 6.91, 23.96], [-5.2, 1.81, 24.77], [-6.91, 5.62, 24.83], [-6.16, 3.61, 24.97], [-6.15, 7.23, 24.97], [-7.66, 0.88, 25.5], [-9.4, 4.55, 25.73], [-5.42, 7.17, 26.65], [-7.15, 3.47, 26.79], [-8.68, 4.34, 27.35], [-8.56, 0.83, 27.23], [-8.1, 6.06, 27.67], [-9.55, 2.53, 27.66], [-5.36, 4.73, 28.47], [-6.93, 1.12, 28.48], [-6.31, 6.47, 28.28], [-6.22, 2.8, 28.82], [-7.69, 3.8, 29.23], [-5.54, 2.54, 30.38], [-3.46, 6.24, 48.38], [-1.14, 6.52, 48.47], [-2.71, 1.48, 48.42], [-3.61, 2.94, 46.58], [-2.72, 5.2, 46.5], [-4.29, 0.29, 46.48], [-3.42, 6.19, 44.42], [-1.05, 6.39, 44.47], [-2.69, 1.49, 44.46], [-3.59, 2.9, 42.44], [-2.69, 5.15, 42.44], [-4.28, 0.28, 42.44], [-3.41, 6.2, 40.42], [-1.05, 6.39, 40.42], [-2.69, 1.49, 40.42], [-3.59, 2.9, 38.4], [-2.69, 5.15, 38.41], [-4.28, 0.28, 38.4], [-3.41, 6.2, 36.39], [-1.04, 6.39, 36.43], [-2.7, 1.47, 36.41], [-3.6, 2.94, 34.27], [-2.67, 5.21, 34.38], [-4.3, 0.23, 34.37], [-3.45, 6.23, 32.45], [-1.13, 6.52, 32.36], [-2.69, 1.47, 32.52], [-6.72, 3.8, 48.38], [-4.4, 4.08, 48.47], [-6.0, 6.36, 48.42], [-6.87, 0.49, 46.58], [-5.98, 2.75, 46.5], [-7.59, 5.17, 46.48], [-6.68, 3.75, 44.42], [-4.31, 3.95, 44.47], [-5.99, 6.37, 44.46], [-6.85, 0.45, 42.44], [-5.95, 2.71, 42.44], [-7.57, 5.17, 42.44], [-6.67, 3.76, 40.42], [-4.31, 3.95, 40.42], [-5.98, 6.37, 40.42], [-6.85, 0.45, 38.4], [-5.95, 2.71, 38.41], [-7.57, 5.17, 38.4], [-6.67, 3.74, 36.36], [-4.3, 3.94, 36.4], [-5.97, 6.36, 36.43], [-6.86, 0.44, 34.24], [-5.96, 2.69, 34.36], [-7.52, 5.17, 34.39], [-6.69, 3.73, 32.41], [-4.39, 4.15, 32.52], [-6.03, 6.34, 32.33], [-0.16, 1.35, 48.38], [-7.66, 1.64, 48.47], [-9.26, 3.92, 48.42], [-0.35, 5.38, 46.58], [-9.24, 0.31, 46.5], [-1.03, 2.73, 46.48], [-0.12, 1.31, 44.42], [-7.57, 1.5, 44.47], [-9.25, 3.93, 44.46], [-0.33, 5.34, 42.44], [-9.21, 0.27, 42.44], [-1.02, 2.72, 42.44], [-0.11, 1.32, 40.42], [-7.57, 1.51, 40.42], [-9.24, 3.93, 40.42], [-0.33, 5.34, 38.4], [-9.21, 0.27, 38.41], [-1.02, 2.72, 38.4], [-0.11, 1.3, 36.4], [-7.56, 1.5, 36.4], [-9.23, 3.93, 36.41], [-0.32, 5.37, 34.26], [-9.22, 0.25, 34.43], [-1.03, 2.72, 34.44], [-0.16, 1.37, 32.51], [-7.68, 1.6, 32.44], [-9.18, 3.9, 32.6]], "relaxed_positions_A": [[-4.21, 4.56, 7.53], [-2.02, 3.34, 8.77], [-3.53, 4.32, 9.06], [-3.43, 0.68, 9.63], [-2.84, 6.04, 9.42], [-4.38, 2.42, 9.47], [-0.2, 4.63, 10.25], [-1.64, 1.08, 10.28], [-1.22, 6.3, 10.66], [-1.06, 2.81, 10.56], [-2.58, 3.69, 11.17], [-4.36, 7.3, 11.28], [-0.35, 2.62, 12.21], [-2.09, 6.27, 12.43], [-3.64, 7.26, 12.93], [-3.59, 3.54, 12.91], [-2.84, 1.54, 13.12], [-4.54, 5.35, 13.18], [-0.24, 0.25, 13.97], [-1.91, 4.04, 14.01], [-1.16, 2.05, 14.19], [-1.17, 5.66, 14.23], [-2.73, 6.64, 14.74], [-4.36, 2.99, 14.88], [-0.44, 5.57, 15.86], [-2.08, 1.92, 16.0], [-3.63, 2.89, 16.51], [-3.65, 6.5, 16.56], [-2.89, 4.51, 16.73], [-4.53, 0.99, 16.77], [-0.27, 3.21, 17.57], [-1.95, 7.0, 17.6], [-1.19, 5.02, 17.78], [-1.17, 1.3, 17.83], [-2.73, 2.28, 18.34], [-4.4, 5.95, 18.47], [-0.44, 1.21, 19.46], [-2.11, 4.88, 19.6], [-3.66, 5.86, 20.11], [-3.65, 2.14, 20.15], [-2.89, 0.15, 20.33], [-4.56, 3.95, 20.37], [-0.31, 6.17, 21.16], [-1.95, 2.64, 21.2], [-1.19, 0.66, 21.37], [-1.21, 4.26, 21.42], [-2.76, 5.24, 21.93], [-4.4, 1.59, 22.07], [-0.47, 4.17, 23.05], [-2.11, 0.52, 23.19], [-3.66, 1.5, 23.7], [-3.68, 5.1, 23.75], [-2.93, 3.12, 23.92], [-4.6, 6.91, 23.96], [-0.29, 1.82, 24.76], [-1.99, 5.6, 24.83], [-1.24, 3.62, 25.0], [-1.25, 7.22, 25.04], [-2.77, 0.87, 25.55], [-4.44, 4.52, 25.73], [-0.5, 7.19, 26.64], [-2.17, 3.41, 26.83], [-3.73, 4.38, 27.36], [-3.58, 0.68, 27.48], [-3.01, 6.01, 27.65], [-4.54, 2.5, 27.74], [-0.31, 4.81, 28.4], [-1.96, 1.21, 28.71], [-1.77, 5.85, 29.3], [-1.24, 2.86, 28.66], [-2.67, 3.97, 29.2], [-0.39, 2.91, 30.2], [-9.12, 4.56, 7.53], [-6.93, 3.34, 8.77], [-8.44, 4.32, 9.06], [-8.34, 0.68, 9.63], [-7.75, 6.04, 9.42], [-9.29, 2.42, 9.47], [-5.1, 4.63, 10.25], [-6.55, 1.08, 10.28], [-6.13, 6.3, 10.66], [-5.97, 2.81, 10.56], [-7.48, 3.69, 11.17], [-9.26, 7.3, 11.28], [-5.25, 2.62, 12.21], [-7.0, 6.27, 12.43], [-8.54, 7.26, 12.93], [-8.49, 3.54, 12.91], [-7.75, 1.54, 13.12], [-9.45, 5.35, 13.18], [-5.14, 0.25, 13.97], [-6.82, 4.04, 14.01], [-6.06, 2.05, 14.19], [-6.08, 5.66, 14.23], [-7.63, 6.64, 14.74], [-9.27, 2.99, 14.88], [-5.35, 5.57, 15.86], [-6.98, 1.92, 16.0], [-8.54, 2.89, 16.51], [-8.55, 6.5, 16.56], [-7.8, 4.51, 16.73], [-9.44, 0.99, 16.77], [-5.18, 3.21, 17.57], [-6.85, 7.0, 17.6], [-6.1, 5.02, 17.78], [-6.08, 1.3, 17.83], [-7.63, 2.28, 18.34], [-9.31, 5.95, 18.47], [-5.35, 1.21, 19.46], [-7.02, 4.88, 19.6], [-8.57, 5.86, 20.11], [-8.55, 2.14, 20.15], [-7.8, 0.15, 20.33], [-9.47, 3.95, 20.37], [-5.22, 6.17, 21.16], [-6.85, 2.64, 21.2], [-6.1, 0.66, 21.37], [-6.12, 4.26, 21.42], [-7.67, 5.24, 21.93], [-9.31, 1.59, 22.07], [-5.38, 4.17, 23.05], [-7.02, 0.52, 23.19], [-8.57, 1.5, 23.7], [-8.59, 5.1, 23.75], [-7.83, 3.12, 23.92], [-9.51, 6.91, 23.96], [-5.21, 1.82, 24.75], [-6.88, 5.61, 24.81], [-6.15, 3.61, 24.99], [-6.14, 7.23, 25.0], [-7.64, 0.89, 25.51], [-9.35, 4.57, 25.7], [-5.36, 7.15, 26.62], [-7.08, 3.5, 26.8], [-8.61, 4.45, 27.33], [-8.59, 0.78, 27.23], [-7.93, 6.11, 27.6], [-9.51, 2.55, 27.58], [-5.27, 4.71, 28.45], [-6.98, 1.19, 28.37], [-6.16, 6.58, 28.35], [-6.18, 2.78, 28.73], [-7.66, 3.85, 29.17], [-5.72, 2.49, 30.38], [-4.46, 6.24, 47.7], [-2.15, 6.53, 47.78], [-3.71, 1.48, 47.73], [-4.61, 2.94, 45.89], [-3.73, 5.2, 45.81], [-5.3, 0.29, 45.79], [-4.42, 6.19, 43.73], [-2.05, 6.39, 43.78], [-3.7, 1.49, 43.77], [-4.59, 2.9, 41.75], [-3.69, 5.15, 41.75], [-5.28, 0.28, 41.75], [-4.41, 6.2, 39.73], [-2.05, 6.39, 39.74], [-3.69, 1.49, 39.73], [-4.59, 2.9, 37.72], [-3.69, 5.15, 37.72], [-5.28, 0.28, 37.72], [-4.41, 6.22, 35.7], [-2.05, 6.35, 35.72], [-3.75, 1.41, 35.76], [-4.66, 3.1, 33.49], [-3.56, 5.27, 33.57], [-5.34, 0.21, 33.62], [-4.35, 6.4, 31.7], [-1.94, 6.36, 31.18], [-3.51, 1.41, 31.99], [-7.72, 3.8, 47.7], [-5.41, 4.08, 47.78], [-7.01, 6.36, 47.73], [-7.87, 0.5, 45.89], [-6.99, 2.76, 45.81], [-8.59, 5.17, 45.79], [-7.68, 3.75, 43.73], [-5.31, 3.95, 43.78], [-6.99, 6.37, 43.77], [-7.85, 0.46, 41.75], [-6.95, 2.71, 41.75], [-8.58, 5.17, 41.75], [-7.67, 3.76, 39.73], [-5.31, 3.95, 39.74], [-6.99, 6.37, 39.73], [-7.85, 0.46, 37.72], [-6.95, 2.71, 37.72], [-8.58, 5.17, 37.72], [-7.66, 3.74, 35.67], [-5.28, 3.97, 35.62], [-6.97, 6.35, 35.77], [-7.84, 0.41, 33.74], [-6.94, 2.63, 33.67], [-8.44, 5.26, 33.62], [-7.82, 3.5, 31.68], [-5.81, 4.73, 31.99], [-4.66, 7.29, 29.31], [-1.16, 1.36, 47.7], [-8.67, 1.64, 47.78], [-10.26, 3.92, 47.73], [-1.35, 5.38, 45.89], [-10.25, 0.31, 45.81], [-2.04, 2.73, 45.79], [-1.13, 1.31, 43.73], [-8.57, 1.51, 43.78], [-10.25, 3.93, 43.77], [-1.33, 5.34, 41.75], [-10.21, 0.27, 41.75], [-2.02, 2.73, 41.75], [-1.12, 1.32, 39.73], [-8.57, 1.51, 39.74], [-10.24, 3.93, 39.73], [-1.33, 5.34, 37.72], [-10.21, 0.27, 37.72], [-2.02, 2.73, 37.72], [-1.17, 1.31, 35.73], [-8.6, 1.51, 35.7], [-10.21, 3.97, 35.71], [-1.27, 5.26, 33.73], [-10.27, 0.18, 33.73], [-2.22, 2.73, 33.92], [-1.05, 1.21, 31.81], [-8.5, 1.2, 31.71], [-9.95, 3.38, 32.75]], "largest_force_eV_per_A": 0.073}, "notes_on_the_results": {"warnings": ["MgWO₄'s bare levels, and so the dipole, are those of its partly filled plane, and may be far from a real surface's. So may the line-up, where the crystals hardly bond.", "The joined cell has rearranged, moving an atom of F in LaOF by 3.4 Å, and another search could end elsewhere.", "The crystals have begun to react or mix, and the values include that. These atoms have lost at least half of their shortest bonds to their own crystal, and are bonded to the other: 1 F of LaOF (from La to Mg)."]}, "run_times": ["structure search with the learned potential PET-MAD and D3 (225 atoms): 573 s on 16 vCPUs (AMD EPYC).", "r²SCAN+rVV10 potentials and edges of a bulk crystal in our DFT code, 2 runs (6 to 12 atoms): 4 to 5 s each on 16 vCPUs (AMD EPYC).", "HSE06 band edges of a bulk crystal in our DFT code, 2 runs (6 to 12 atoms): 8 to 13 s each on 16 vCPUs (AMD EPYC).", "r²SCAN+rVV10 relaxation of a slab in our DFT code, 7 runs (81 to 225 atoms): 77 to 2,097 s each on 16 vCPUs (AMD EPYC, Intel Xeon).", "r²SCAN+rVV10 single point of a slab in our DFT code, 5 runs (81 to 225 atoms): 54 to 509 s each on 16 vCPUs (AMD EPYC, Intel Xeon)."]}